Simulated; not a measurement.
{"property": "energy of slip along a plane", "host": "BN", "host_structure": "zinc-blende", "slip": "slip by 1/6[1 1 -2] on (1 1 1), in the glide set", "condition": "10×10²⁰ free holes per cm³", "series": ["The slip by 1/6[1 1 -2] on (1 1 1), in the glide set in zinc-blende BN, by free carriers"], "definition": "It's the generalised stacking-fault energy: the excess over the perfect crystal, for each unit of area, as the crystal above a plane slips on that below. Its highest value is the unstable fault energy, and isn't a dislocation's Peierls barrier. On the straight path the atoms and the cell relax only along the normal. No atom relaxes along the vector, and the plane keeps its smallest cell, so a lower route may exist. The carriers have a uniform background of opposite charge in place of dopants, in the neutral crystal's lattice. The smearing weakens their binding, and a deep level can draw only on the carriers of this short cell.", "method": "r²SCAN, with plane waves and PAW, in a leaning periodic cell of 22 atoms with no vacuum, and one slip plane in its 23 Å. The learned potential PET-MAD mapped 77 shifts, up to 0.5 Å to either side of the straight path, in the unstrained neutral crystal. It found no route over 4% lower, and r²SCAN's top fell by under 2% when it was shaken and freed sideways. The plane waves faded out smoothly about a cutoff of 510 eV, with Gaussian smearing of 0.1 eV, and energies are taken to zero width. It was relaxed on 14×14×1 k-points, and its energy is on 32×32×2. The DFT code's search for lower electronic states ran on each final structure, and included magnetic ones. HSE06, PBEsol and LDA repeated the highest points and the end as single points on r²SCAN's structures, at 480, 480 and 480 eV. The structures were scaled by 0.999 for PBEsol and 0.992 for LDA, which brings the pure host to that functional's own volume. HSE06 took the coarser mesh, and its energies add r²SCAN's change from that to the finer one. There is no spin–orbit coupling, and no vibration or temperature. Neighbours are listed out to 1.91 Å, or to 1.22 times the nearest one's distance if that is more.", "known_errors": "The energy of slip hasn't been checked against measurements. Cells half as long again moved six curves' tops by 0.3% on average. A search on a wider grid, with about four times the points, found no lower unbroken path for any of 20 curves drawn at random. The effect of strain or of carriers hasn't been checked against measurements.", "geometry_r2SCAN": {"vector_in_the_printed_cells_ang": [1.276, 0.737, 0.0], "its_length_ang": 1.474, "gap_between_the_atomic_planes_ang": 0.521}, "straight_path": {"highest_energy_mJ_per_m2": {"r2SCAN": 3094, "HSE06": 3155, "PBEsol": 3143, "LDA": 3311}, "agreement": "The methods agree on the sign. They span 217, or 7% of their mean size.", "its_share_of_the_vector": 0.5, "steepest_slope_r2SCAN_GPa": 65.56, "curve_r2SCAN": {"share_of_the_vector": [0.1, 0.2, 0.3, 0.4, 0.5, 0.6, 0.7, 0.8, 0.9, 1.0], "energy_mJ_per_m2": [474, 1395, 2275, 2873, 3094, 2913, 2357, 1523, 648, 203], "restoring_stress_GPa": [54.78, 65.24, 51.94, 28.4, 1.35, -25.66, -48.95, -62.01, -51.93, 0.0], "expansion_along_the_normal_ang": [0.01, 0.04, 0.06, 0.07, 0.08, 0.08, 0.08, 0.06, 0.05, 0.04], "shortest_distance_across_the_plane_ang": ["N–B 1.51", "N–B 1.47", "N–B 1.45", "N–B 1.44", "N–B 1.44", "N–B 1.44", "N–B 1.46", "N–B 1.48", "N–B 1.51", "N–B 1.57"]}, "at_the_highest_point_r2SCAN": {"on_the_coarser_mesh_mJ_per_m2": 3099, "nearest_inequivalent_atoms": [{"element": "N", "height_ang": -2.4, "neighbours_ang": "3 B at 1.561, 1 B at 1.576", "bader_charge_e": -2.25}, {"element": "B", "height_ang": -1.89, "neighbours_ang": "4 N at 1.560", "bader_charge_e": 2.27}, {"element": "N", "height_ang": -0.33, "neighbours_ang": "2 B at 1.440, 1 B at 1.557", "bader_charge_e": -2.21}, {"element": "B", "height_ang": 0.33, "neighbours_ang": "2 N at 1.440, 1 N at 1.517", "bader_charge_e": 2.3}, {"element": "N", "height_ang": 1.85, "neighbours_ang": "1 B at 1.517, 3 B at 1.570", "bader_charge_e": -2.28}, {"element": "B", "height_ang": 2.39, "neighbours_ang": "1 N at 1.539, 3 N at 1.570", "bader_charge_e": 2.27}], "cell_ang": [[2.552, 0.0, 0.0], [1.276, 2.21, 0.0], [-0.638, -0.368, 23.006]], "atoms_ang": ["B 1.276 0.737 0.272", "N 1.276 0.737 1.834", "B 2.552 1.474 2.353", "N 2.552 1.474 3.920", "B 0.000 0.000 4.434", "N 0.000 0.000 6.007", "B 1.276 0.737 6.518", "N 1.276 0.737 8.094", "B 2.552 1.474 8.607", "N 2.552 1.474 10.164", "B 0.638 0.368 10.831", "N 0.638 0.368 12.348", "B 1.914 1.105 12.889", "N 1.914 1.105 14.428", "B 3.191 1.842 14.966", "N 3.191 1.842 16.509", "B 0.638 0.368 17.042", "N 0.638 0.368 18.590", "B 1.914 1.105 19.120", "N 1.914 1.105 20.672", "B 3.191 1.842 21.198", "N 3.191 1.842 22.756"]}}, "energy_at_the_straight_path's_end_mJ_per_m2": {"r2SCAN": 203, "HSE06": 204, "PBEsol": 173, "LDA": 187}, "perfect_crystal_r2SCAN": {"space_group": "F-43m (216)", "unstrained_cell_to_which_the_indices_refer": {"a_ang": 3.61, "b_ang": 3.61, "c_ang": 3.61, "alpha": 90.0, "beta": 90.0, "gamma": 90.0}, "bulk_modulus_at_fixed_shape_and_sites_GPa": 391, "unstrained_gap_eV": 5.0, "atoms": [{"element": "B", "neighbours_ang": "4 N at 1.563", "bader_charge_e": 2.26}, {"element": "N", "neighbours_ang": "4 B at 1.563", "bader_charge_e": -2.25}]}, "run_times": ["r²SCAN relaxation of the perfect crystal, in the DFT code (2 atoms): 6 s on 8 vCPUs (AMD EPYC).", "a search of paths of slip on the learned potential PET-MAD (12 atoms): 20 s on 16 vCPUs (AMD EPYC).", "r²SCAN single points of the perfect crystal, in the DFT code (22 atoms): 121 s on 8 vCPUs (Intel Xeon).", "r²SCAN relaxations and single points along a slip, in the DFT code, 2 runs (22 atoms): 192 to 820 s each on 16 vCPUs (AMD EPYC).", "HSE06 single points on r²SCAN's structures, in the DFT code (22 atoms): 180 s on 16 vCPUs (AMD EPYC).", "PBEsol search for the perfect crystal's volume, in the DFT code (2 atoms): 4 s on 8 vCPUs (AMD EPYC).", "PBEsol single points on r²SCAN's structures, in the DFT code (22 atoms): 225 s on 16 vCPUs (Intel Xeon).", "LDA search for the perfect crystal's volume, in the DFT code (2 atoms): 3 s on 8 vCPUs (AMD EPYC).", "LDA single points on r²SCAN's structures, in the DFT code (22 atoms): 204 s on 16 vCPUs (Intel Xeon)."]}